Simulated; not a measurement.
{"property": "nucleation of a metal on a surface: a small cluster, flat against heaped", "metal": "Sn", "atoms": 3, "substrate": "α-cristobalite SiO₂(101) with 4.9 F per nm²", "series": ["Sn clusters on α-cristobalite SiO₂(101) with 4.9 F per nm², by the number of atoms", "Clusters of 3 atoms on α-cristobalite SiO₂(101) with 4.9 F per nm², by the metal", "Clusters of 3 Sn atoms, by the substrate"], "slab": "The slab was cut from the bulk crystal, with two sheets of tetrahedra. Its lowest layers are held at the bulk's places, and their cut bonds are capped with H. Its top was annealed with the learned potential PET-MAD-S 1.6, and r²SCAN+rVV10 then chose among several forms. Its cell has 104 atoms.", "method": "Plane-wave PAW DFT, with a dipole correction, a 2×2 k-mesh and 0.03 eV of Gaussian smearing, from which the energies are extrapolated to none. r²SCAN+rVV10 (cutoff 570 eV) chose the structures. PBEsol (510 eV) and rev-vdW-DF2 (510 eV) relaxed those again wherever they give a value, with no wider search. All are on r²SCAN+rVV10's lattice. In the DFT code each final energy had a search for lower electronic states with collinear spins, which doesn't try every magnetic order. There is no spin–orbit, zero-point or thermal term, and no vibrations were calculated. The free atom is in each method's lowest state, which needn't be the real atom's.", "search": "The learned potentials PET-MAD-S v1.6.0 and PET-OMat-S v1.0.0 (with D3) and a third one relaxed 370 random, grown and altered starts, and any that split or came within 4.3 Å of its periodic image was dropped. r²SCAN+rVV10 at 450 eV on a 1×1 k-mesh shifted off Γ began to relax 17 of their low structures, and went on with 8, of which 4 had the full settings. A potential also chose some of the relaxations' steps, but every structure here ends on DFT's own forces (at most 0.06 eV/Å, or 0.08 in the other relaxed methods).", "definitions": "A cluster is heaped if an atom sits on top of others, or stands over 1.2 Å above one and clearly further from the slab, so an upright one counts. Any other is called flat, and can be tilted, puckered or even three-dimensional. Either may be a saddle. One under which a bond of the slab has parted counts apart, as reacted. Reactions, alloying and defects weren't searched for. But for their difference, the energies are of the lower of flat and heaped, and a positive binding is a gain.", "known_errors": "This method missed our own marks against measurements. In r²SCAN+rVV10, dimers' binding on metals had a median error of 47% (0.09 eV; always guessing the measured median gives 34%), too strong in 6 of 14, with the right sign in 10 of 11 changes over 0.1 eV. Lone atoms' binding, nearly all on metals, had a median error of 26% (0.53 eV; always guessing the measured median gives 15%), too strong in 21 of 26, with the right sign in 48 of 62 changes over 0.1 eV. Whether the flat cluster of six is the lower gave the observed wetting in 50 of 59 pairs, and wrongly said 'wets' in 9 and 'does not wet' in 0, while guessing that metals alone are wetted gets 50. No nitride, silica or passivated face was among these. A search of twice the effort from another seed, on 25 random pairs of this sort, ended over 0.1 eV lower for 8 of 129 structures and as much higher for 1 (by at most 1.2 eV, or 11% of that one's binding against free atoms). It found 6 forms that the first hadn't, and missed 3. With a denser mesh (and a metal one layer thicker) or a wider sheet, the binding per atom of 12 clusters of four against free atoms moved by at most 0.09 eV (2%). Heaped less flat moved by at most 0.11 eV (10% of its mean size), but for one case whose new search missed the lowest heap, by 2.0 eV.", "doubts": ["Some of these results are doubtful; see the notes after them."], "energies_eV": {"heaped less flat, for the whole cluster (positive if flat is lower)": {"r²SCAN+rVV10": 0.1, "PBEsol": 0.04, "rev-vdW-DF2": 0.03}, "binding per atom, against lone adatoms": {"r²SCAN+rVV10": 1.71, "PBEsol": 1.92, "rev-vdW-DF2": 1.73}, "binding of the last atom, against a lone adatom": {"r²SCAN+rVV10": 2.87, "PBEsol": 3.14, "rev-vdW-DF2": 2.82}, "binding per atom, against free atoms": {"r²SCAN+rVV10": 2.0, "PBEsol": 2.08, "rev-vdW-DF2": 1.99}}, "agreement_on_the_sign": {"heaped less flat, for the whole cluster (positive if flat is lower)": "too close to tell, as a value is within 0.05 eV of zero", "binding per atom, against lone adatoms": "all 3 methods agree"}, "structures_in_r²SCAN+rVV10": {"surface_cell_ang": [[12.86, 0.0], [-2.05, 12.69]], "flat": {"shape": "planar", "raised_atoms": 0, "distances_between_neighbours_ang": [2.84, 2.84, 2.84], "each_atom's_nearest_in_the_slab_ang": ["F 3.69", "F 3.57", "F 3.61"], "heights_over_the_clean_slab's_highest_atom_but_H_ang": [2.0, 2.45, 1.92], "largest_move_of_a_slab_atom_but_H_ang": 0.08, "bader_charge_e": 0.11, "atoms'_Hirshfeld_moments_muB": [0.6, 0.7, 0.6], "moment_of_the_cell_muB": 2.0, "highest_filled_and_lowest_empty_level_on_the_mesh_from_the_vacuum_eV": [-5.15, -4.02], "binding_within_the_cluster_lifted_off_and_frozen_eV": 5.64, "binding_of_that_frozen_cluster_to_the_slab_eV": 0.36, "distance_to_its_periodic_image_ang": 10.2, "atoms_from_its_middle_ang": ["Sn 1.60 -0.32 -0.12", "Sn -1.05 -1.21 0.33", "Sn -0.55 1.53 -0.20"], "nearest_slab_atoms_ang": ["F 0.19 -3.49 -2.14", "F 2.01 2.37 -2.61", "F -3.56 -0.28 -2.12", "O -2.05 1.26 -3.53", "O 1.68 -1.93 -3.53"]}, "heaped": {"shape": "planar", "raised_atoms": 1, "distances_between_neighbours_ang": [2.75, 2.76, 3.0], "each_atom's_nearest_in_the_slab_ang": ["O 3.54", "F 4.74", "F 3.55"], "heights_over_the_clean_slab's_highest_atom_but_H_ang": [1.82, 3.67, 1.6], "largest_move_of_a_slab_atom_but_H_ang": 0.04, "bader_charge_e": 0.09, "atoms'_Hirshfeld_moments_muB": [-0.4, 0.0, 0.5], "moment_of_the_cell_muB": 0.0, "highest_filled_and_lowest_empty_level_on_the_mesh_from_the_vacuum_eV": [-5.22, -4.11], "binding_within_the_cluster_lifted_off_and_frozen_eV": 5.57, "binding_of_that_frozen_cluster_to_the_slab_eV": 0.34, "distance_to_its_periodic_image_ang": 10.6, "atoms_from_its_middle_ang": ["Sn -1.37 0.82 -0.54", "Sn 0.64 0.50 1.31", "Sn 0.72 -1.32 -0.76"], "nearest_slab_atoms_ang": ["O -1.08 -0.58 -3.78", "F 2.95 0.51 -2.83", "F -2.58 -2.11 -2.37", "F -0.80 3.68 -2.83"]}}, "lone_adatom": {"binding_against_the_free_atom_eV": {"r²SCAN+rVV10": 0.3, "PBEsol": 0.16, "rev-vdW-DF2": 0.26}, "in_r²SCAN+rVV10": {"each_atom's_nearest_in_the_slab_ang": ["F 2.73"], "heights_over_the_clean_slab's_highest_atom_but_H_ang": [1.54], "largest_move_of_a_slab_atom_but_H_ang": 0.04, "bader_charge_e": 0.06, "atoms'_Hirshfeld_moments_muB": [1.8], "moment_of_the_cell_muB": 2.0, "highest_filled_and_lowest_empty_level_on_the_mesh_from_the_vacuum_eV": [-4.48, -3.56]}}, "free_atom's_unpaired_electrons": {"r²SCAN+rVV10": 2.0, "PBEsol": 2.0, "rev-vdW-DF2": 2.0, "HSE06+D3(BJ)": 2.0}, "clean_slab_in_r²SCAN+rVV10": {"band_edges_from_the_vacuum_on_a_2x2_mesh_through_Gamma_eV": [-9.39, -2.32]}, "other_runs": "Those of the lone adatom, the clean slab and the other references are in this pair's record of two atoms, and each smaller cluster's in its own.", "notes_on_the_results": {"doubts": ["The program questioned the state or energy of the free atom in PBEsol (fractionally_occupied_shell) and the free atom in rev-vdW-DF2 (fractionally_occupied_shell)."]}, "run_times": ["relaxations with a learned potential, and not DFT, 4 runs (107 atoms): 1 to 6 s each on one shared H100.", "search for a cluster's structures on the learned potential PET-MAD-S v1.6.0 (107 atoms): 626 s on 8 vCPUs (AMD EPYC).", "search for a cluster's structures on the learned potential PET-OMat-S v1.0.0 (107 atoms): 608 s on 8 vCPUs (AMD EPYC).", "r²SCAN+rVV10 points of a first look at a cluster, in the DFT code, 6 runs (107 atoms): 125 to 413 s each on 8 vCPUs (AMD EPYC, AMD EPYC 9755, Intel Xeon).", "r²SCAN+rVV10 points of a first look at a cluster (first steps chosen on PET-MAD-S v1.6.0, corrected to them), in the DFT code, 6 runs (107 atoms): 172 to 693 s each on 8 vCPUs (AMD EPYC, AMD EPYC 9755, Intel Xeon).", "r²SCAN+rVV10 points of a first look at a cluster (first steps chosen on PET-OMat-S v1.0.0, corrected to them), in the DFT code, 5 runs (107 atoms): 130 to 437 s each on 8 vCPUs (AMD EPYC, AMD EPYC 9755, Intel Xeon).", "r²SCAN+rVV10 points that relax a cluster, in the DFT code, 6 runs (107 atoms): 165 to 1,662 s each on 8 vCPUs (AMD EPYC, Intel Xeon).", "r²SCAN+rVV10 points that relax a cluster (first steps chosen on PET-MAD-S v1.6.0, corrected to them), in the DFT code, 2 runs (107 atoms): 85 to 714 s each on 8 vCPUs (AMD EPYC, AMD EPYC 9755).", "r²SCAN+rVV10 points that relax a cluster, with the search for lower states, in the DFT code, 4 runs (107 atoms): 517 to 4,991 s each on 16 vCPUs (AMD EPYC, AMD EPYC 9755, Intel Xeon).", "PBEsol points that relax a cluster, with the search for lower states, in the DFT code, 2 runs (107 atoms): 387 to 1,171 s each on 16 vCPUs (AMD EPYC, Intel Xeon).", "rev-vdW-DF2 points that relax a cluster, with the search for lower states, in the DFT code, 2 runs (107 atoms): 511 to 515 s each on 16 vCPUs (AMD EPYC 9755, Intel Xeon Platinum 8488C).", "r²SCAN+rVV10 single points of a cluster lifted off its slab, with the search for lower states, in the DFT code, 2 runs (3 atoms): 94 to 856 s each on 8 vCPUs (Intel Xeon)."]}